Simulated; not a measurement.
{"series": "Selective deposition: each precursor on a layer of PhSH [benzenethiol] on amorphous Si₃N₄ with 4.3 NH₂ and 4.3 NH per nm²", "what_changes": "the precursor", "about": "These values are gathered from the members' own records, and the series may have further members that aren't given here. A pair of members is compared in the methods that have both. The methods disagree on it if two put it in opposite orders, each by more than any stated margin, and it's otherwise too close to tell if one is within that margin. Signs are counted likewise. A percentage is null where the mean size is within the margin. Agreement between methods doesn't show that they're right.", "quantities": [{"quantity": "the whole precursor's adsorption energy on the full layer, in eV", "methods_and_checks": ["Plane-wave PAW DFT on slabs in the DFT code. Learned potentials proposed the structures, r²SCAN+rVV10 converged them, and any other method is a single point on those. Energies have no zero-point terms. Each member has the fastest of its searched reactions, by transition-state theory at 250 °C and 10 Pa, so the sort can change along the series. A product can fall back until its by-product leaves, or until a further step uses it up, which is assumed to take a second. An H atom that splits off an arriving molecule on a metal is assumed not to return. The layer is one packing in a small periodic cell, on an ideal slab, and a missing molecule repeats in every cell. A real layer has a range of gaps, and boundaries and dirt, and can spread aside to make room. A co-reactant can also change it, as by hydrolysing a silane's remaining ligands. So these numbers don't say whether a real film grows. No barrier in a layer has been checked against a measurement. Forty cases on layers were searched again, from another seed and with twice the effort. In r²SCAN+rVV10, 76 bound states moved by 0.06 eV on average (5% of the binding), and three were lower by 0.2 to 0.9 eV. 126 reactions' tops moved by 0.15 eV (13% of their mean distance from the gas's level): 12 were lower by 0.2 to 1.3 eV, and 14 higher by 0.2 to 1.0. So the fastest rate at 250 °C moved over a hundredfold on 17 of 75 faces. Both searches share their potentials and their rules for sites, and can miss the same path. These are calculated steps on ideal slabs, and no forecast of whether or where a film grows, even where the methods agree. A rule that we built on such steps called 22 of 50 published cases of selective deposition rightly (44%), where always saying “no selectivity” gets 25."], "members": [{"member": "HfCl₄ [hafnium tetrachloride]", "r²SCAN+rVV10": -0.46, "rev-vdW-DF2": -0.4, "optB88-vdW": -0.59, "HSE06-D3(BJ)": -0.57, "ωB97M-V": -0.55}, {"member": "HfCp(NMe₂)₃ [(cyclopentadienyl)tris(dimethylamido)hafnium]", "r²SCAN+rVV10": -0.73, "rev-vdW-DF2": -0.66, "optB88-vdW": -1.0, "HSE06-D3(BJ)": -0.78, "ωB97M-V": -0.88}, {"member": "Mo(CO)₆ [hexacarbonylmolybdenum]", "r²SCAN+rVV10": -0.47, "rev-vdW-DF2": -0.37, "optB88-vdW": -0.58, "HSE06-D3(BJ)": -0.5, "ωB97M-V": -0.54}, {"member": "MoCl₅ [molybdenum pentachloride]", "r²SCAN+rVV10": -0.59, "rev-vdW-DF2": -0.54, "optB88-vdW": -0.75, "HSE06-D3(BJ)": -0.63}, {"member": "MoO₂Cl₂ [dichlorodioxomolybdenum]", "r²SCAN+rVV10": -0.62, "rev-vdW-DF2": -0.41, "optB88-vdW": -0.63, "HSE06-D3(BJ)": -0.8, "ωB97M-V": -0.66}]}, {"quantity": "the energy of the fastest reaction's top on the full layer, from the reactants, in eV", "methods_and_checks": ["Plane-wave PAW DFT on slabs in the DFT code. Learned potentials proposed the structures, r²SCAN+rVV10 converged them, and any other method is a single point on those. Energies have no zero-point terms. Each member has the fastest of its searched reactions, by transition-state theory at 250 °C and 10 Pa, so the sort can change along the series. A product can fall back until its by-product leaves, or until a further step uses it up, which is assumed to take a second. An H atom that splits off an arriving molecule on a metal is assumed not to return. The layer is one packing in a small periodic cell, on an ideal slab, and a missing molecule repeats in every cell. A real layer has a range of gaps, and boundaries and dirt, and can spread aside to make room. A co-reactant can also change it, as by hydrolysing a silane's remaining ligands. So these numbers don't say whether a real film grows. No barrier in a layer has been checked against a measurement. Forty cases on layers were searched again, from another seed and with twice the effort. In r²SCAN+rVV10, 76 bound states moved by 0.06 eV on average (5% of the binding), and three were lower by 0.2 to 0.9 eV. 126 reactions' tops moved by 0.15 eV (13% of their mean distance from the gas's level): 12 were lower by 0.2 to 1.3 eV, and 14 higher by 0.2 to 1.0. So the fastest rate at 250 °C moved over a hundredfold on 17 of 75 faces. Both searches share their potentials and their rules for sites, and can miss the same path. These are calculated steps on ideal slabs, and no forecast of whether or where a film grows, even where the methods agree. A rule that we built on such steps called 22 of 50 published cases of selective deposition rightly (44%), where always saying “no selectivity” gets 25."], "members": [{"member": "HfCl₄ [hafnium tetrachloride]", "note": "N–H* + HfCl₄ → N–HfCl₃* + HCl.", "r²SCAN+rVV10": 1.31, "rev-vdW-DF2": 1.37, "optB88-vdW": 1.18, "HSE06-D3(BJ)": 1.15, "ωB97M-V": 1.29}, {"member": "HfCp(NMe₂)₃ [(cyclopentadienyl)tris(dimethylamido)hafnium]", "note": "[C₆H₅S]* + HfCp(NMe₂)₃ → NMe₂* + [C₆H₅S]Hf(C₅H₅)(NMe₂)₂, where the inhibitor's group is in square brackets. Its top is a constrained structure, and no saddle.", "r²SCAN+rVV10": 4.97, "rev-vdW-DF2": 5.08, "optB88-vdW": 4.74, "HSE06-D3(BJ)": 5.06, "ωB97M-V": 4.79}, {"member": "Mo(CO)₆ [hexacarbonylmolybdenum]", "note": "[C₆H₅S]* + Mo(CO)₆ → [C₆H₅S]Mo(CO)₅* + CO, where the inhibitor's group is in square brackets.", "r²SCAN+rVV10": 2.23, "rev-vdW-DF2": 2.43, "optB88-vdW": 2.07, "HSE06-D3(BJ)": 2.36, "ωB97M-V": 2.21}, {"member": "MoCl₅ [molybdenum pentachloride]", "note": "[C₆H₅S]* + MoCl₅ → Cl* + [C₆H₅S]MoCl₄, where the inhibitor's group is in square brackets. Its top is a constrained structure, and no saddle.", "r²SCAN+rVV10": 0.79, "rev-vdW-DF2": 0.78, "optB88-vdW": 0.5, "HSE06-D3(BJ)": 0.72}, {"member": "MoO₂Cl₂ [dichlorodioxomolybdenum]", "note": "N–H* + MoO₂Cl₂ → N–MoO₂Cl* + HCl.", "r²SCAN+rVV10": 0.79, "rev-vdW-DF2": 0.93, "optB88-vdW": 0.76, "HSE06-D3(BJ)": 0.66, "ωB97M-V": 0.89}]}, {"quantity": "the whole precursor's adsorption energy on the layer with one molecule missing, in eV", "methods_and_checks": ["Plane-wave PAW DFT on slabs in the DFT code. Learned potentials proposed the structures, r²SCAN+rVV10 converged them, and any other method is a single point on those. Energies have no zero-point terms. Each member has the fastest of its searched reactions, by transition-state theory at 250 °C and 10 Pa, so the sort can change along the series. A product can fall back until its by-product leaves, or until a further step uses it up, which is assumed to take a second. An H atom that splits off an arriving molecule on a metal is assumed not to return. The layer is one packing in a small periodic cell, on an ideal slab, and a missing molecule repeats in every cell. A real layer has a range of gaps, and boundaries and dirt, and can spread aside to make room. A co-reactant can also change it, as by hydrolysing a silane's remaining ligands. So these numbers don't say whether a real film grows. No barrier in a layer has been checked against a measurement. Forty cases on layers were searched again, from another seed and with twice the effort. In r²SCAN+rVV10, 76 bound states moved by 0.06 eV on average (5% of the binding), and three were lower by 0.2 to 0.9 eV. 126 reactions' tops moved by 0.15 eV (13% of their mean distance from the gas's level): 12 were lower by 0.2 to 1.3 eV, and 14 higher by 0.2 to 1.0. So the fastest rate at 250 °C moved over a hundredfold on 17 of 75 faces. Both searches share their potentials and their rules for sites, and can miss the same path. These are calculated steps on ideal slabs, and no forecast of whether or where a film grows, even where the methods agree. A rule that we built on such steps called 22 of 50 published cases of selective deposition rightly (44%), where always saying “no selectivity” gets 25."], "members": [{"member": "HfCl₄ [hafnium tetrachloride]", "r²SCAN+rVV10": -1.36, "rev-vdW-DF2": -1.14, "optB88-vdW": -1.38, "HSE06-D3(BJ)": -1.55, "ωB97M-V": -1.5}, {"member": "HfCp(NMe₂)₃ [(cyclopentadienyl)tris(dimethylamido)hafnium]", "r²SCAN+rVV10": -0.87, "rev-vdW-DF2": -0.78, "optB88-vdW": -1.14, "HSE06-D3(BJ)": -0.91, "ωB97M-V": -0.99}, {"member": "Mo(CO)₆ [hexacarbonylmolybdenum]", "r²SCAN+rVV10": -0.49, "rev-vdW-DF2": -0.4, "optB88-vdW": -0.67, "HSE06-D3(BJ)": -0.56, "ωB97M-V": -0.52}, {"member": "MoCl₅ [molybdenum pentachloride]", "r²SCAN+rVV10": -1.28, "rev-vdW-DF2": -1.12, "optB88-vdW": -1.4, "HSE06-D3(BJ)": -1.45}, {"member": "MoO₂Cl₂ [dichlorodioxomolybdenum]", "r²SCAN+rVV10": -1.03, "rev-vdW-DF2": -0.86, "optB88-vdW": -1.07, "HSE06-D3(BJ)": -1.24, "ωB97M-V": -1.0}]}, {"quantity": "the energy of the fastest reaction's top on the layer with one molecule missing, from the reactants, in eV", "methods_and_checks": ["Plane-wave PAW DFT on slabs in the DFT code. Learned potentials proposed the structures, r²SCAN+rVV10 converged them, and any other method is a single point on those. Energies have no zero-point terms. Each member has the fastest of its searched reactions, by transition-state theory at 250 °C and 10 Pa, so the sort can change along the series. A product can fall back until its by-product leaves, or until a further step uses it up, which is assumed to take a second. An H atom that splits off an arriving molecule on a metal is assumed not to return. The layer is one packing in a small periodic cell, on an ideal slab, and a missing molecule repeats in every cell. A real layer has a range of gaps, and boundaries and dirt, and can spread aside to make room. A co-reactant can also change it, as by hydrolysing a silane's remaining ligands. So these numbers don't say whether a real film grows. No barrier in a layer has been checked against a measurement. Forty cases on layers were searched again, from another seed and with twice the effort. In r²SCAN+rVV10, 76 bound states moved by 0.06 eV on average (5% of the binding), and three were lower by 0.2 to 0.9 eV. 126 reactions' tops moved by 0.15 eV (13% of their mean distance from the gas's level): 12 were lower by 0.2 to 1.3 eV, and 14 higher by 0.2 to 1.0. So the fastest rate at 250 °C moved over a hundredfold on 17 of 75 faces. Both searches share their potentials and their rules for sites, and can miss the same path. These are calculated steps on ideal slabs, and no forecast of whether or where a film grows, even where the methods agree. A rule that we built on such steps called 22 of 50 published cases of selective deposition rightly (44%), where always saying “no selectivity” gets 25."], "members": [{"member": "HfCl₄ [hafnium tetrachloride]", "note": "N–H* + HfCl₄ → N–HfCl₃* + HCl.", "r²SCAN+rVV10": 0.12, "rev-vdW-DF2": 0.31, "optB88-vdW": 0.11, "HSE06-D3(BJ)": -0.09, "ωB97M-V": 0.01}, {"member": "HfCp(NMe₂)₃ [(cyclopentadienyl)tris(dimethylamido)hafnium]", "note": "N–H* + HfCp(NMe₂)₃ → N–Hf(C₅H₅)(NMe₂)₂* + HNMe₂.", "r²SCAN+rVV10": 0.81, "rev-vdW-DF2": 1.05, "optB88-vdW": 0.64, "HSE06-D3(BJ)": 0.79, "ωB97M-V": 0.67}, {"member": "Mo(CO)₆ [hexacarbonylmolybdenum]", "note": "Mo(CO)₆ → Mo(CO)₅* + CO.", "r²SCAN+rVV10": 0.88, "rev-vdW-DF2": 1.03, "optB88-vdW": 0.69, "HSE06-D3(BJ)": 0.9, "ωB97M-V": 0.94}, {"member": "MoCl₅ [molybdenum pentachloride]", "note": "N–H* + MoCl₅ → N–MoCl₄* + HCl. Its top is a constrained structure, and no saddle. Somewhere on its path other bonds changed too, or an inhibitor was pushed up.", "r²SCAN+rVV10": -0.83, "rev-vdW-DF2": -0.67, "optB88-vdW": -0.93, "HSE06-D3(BJ)": -1.08}, {"member": "MoO₂Cl₂ [dichlorodioxomolybdenum]", "note": "N–H* + MoO₂Cl₂ → N–MoO₂Cl* + HCl. Somewhere on its path other bonds changed too, or an inhibitor was pushed up.", "r²SCAN+rVV10": 0.31, "rev-vdW-DF2": 0.41, "optB88-vdW": 0.25, "HSE06-D3(BJ)": 0.12, "ωB97M-V": 0.49}]}]}